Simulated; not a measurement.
{"series": "Defects on a site of N in wurtzite AlN, at the charge +1", "what_changes": "the guest", "about": "These values are gathered from the members' own records, and the series may have further members that aren't given here. A pair of members is compared in the methods that have both. The methods disagree on it if two put it in opposite orders, each by more than any stated margin, and it's otherwise too close to tell if one is within that margin. Signs are counted likewise. A percentage is null where the mean size is within the margin. Agreement between methods doesn't show that they're right.", "quantities": [{"quantity": "the relaxation volume with the Fermi level tied to the conduction band's edge, in Å³", "methods_and_checks": ["Plane-wave PAW DFT, from supercells' stresses, with each method on its own lattice. Against measurements, and as a share of their mean size, HSE06 missed the volumes of 12 dopants in Si, Ge, GaAs and diamond by 20% on average, the pressure shifts of 16 levels in Si, Ge, GaAs and InP by 19%, and the traceless dipoles of 6 defects in Si and diamond by 26%, with every clear sign right. Most of those levels' shifts are largely the band's own. No other host was checked, and so no oxide or nitride."], "members": [{"member": "Al on a site of N", "HSE06": 25.0, "DD-r²SCAN": 24.8, "r²SCAN": 25.0}, {"member": "As on a site of N", "HSE06": 23.4, "DD-r²SCAN": 23.3, "r²SCAN": 23.5}, {"member": "C on a site of N", "HSE06": 11.7, "DD-r²SCAN": 11.8, "r²SCAN": 11.4}, {"member": "Cl on a site of N", "HSE06": 20.9, "DD-r²SCAN": 20.7, "r²SCAN": 21.0}, {"member": "Ge on a site of N", "HSE06": 24.1, "DD-r²SCAN": 23.9, "r²SCAN": 24.0}, {"member": "O on a site of N", "HSE06": 6.2, "DD-r²SCAN": 6.1, "r²SCAN": 6.1}, {"member": "P on a site of N", "HSE06": 21.2, "DD-r²SCAN": 21.2, "r²SCAN": 21.3}, {"member": "S on a site of N", "HSE06": 19.2, "DD-r²SCAN": 19.2, "r²SCAN": 19.2}, {"member": "Sb on a site of N", "HSE06": 29.3, "DD-r²SCAN": 29.3, "r²SCAN": 29.6}, {"member": "Se on a site of N", "HSE06": 22.6, "DD-r²SCAN": 22.5, "r²SCAN": 22.7}, {"member": "Si on a site of N", "HSE06": 23.4, "DD-r²SCAN": 23.3, "r²SCAN": 23.5}, {"member": "a vacancy of N", "HSE06": 6.6, "DD-r²SCAN": 6.7, "r²SCAN": 6.5}], "agreement": {"margin": 0.7, "all methods": {"on_each_member's_sign": {"agree": 12, "disagree": 0}, "on_each_pair's_order": {"agree": 61, "disagree": 0, "too_close_to_tell": 5}}, "DD-r²SCAN against HSE06": {"on_each_member's_sign": {"agree": 12, "disagree": 0}, "on_each_pair's_order": {"agree": 61, "disagree": 0, "too_close_to_tell": 5}, "mean_difference": -0.0667, "mean_absolute_difference_as_percent_of_the_mean_size": 0.5, "mean_absolute_difference_in_changes_between_members_as_percent_of_their_mean_size": 1.5}, "r²SCAN against HSE06": {"on_each_member's_sign": {"agree": 12, "disagree": 0}, "on_each_pair's_order": {"agree": 61, "disagree": 0, "too_close_to_tell": 5}, "mean_difference": 0.0167, "mean_absolute_difference_as_percent_of_the_mean_size": 0.6, "mean_absolute_difference_in_changes_between_members_as_percent_of_their_mean_size": 2.1}}}]}